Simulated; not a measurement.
{"reaction": "Pt(CH3)3Cp + OH → Pt(CH2)(CH3)2Cp + H2O", "what": "Abstraction in the gas: OH takes H from C.", "abbreviations": {"Cp": "cyclopentadienyl, C5H5"}, "about": "One reaction of two uncharged molecules in the gas. The first is a precursor for atomic layer or chemical vapour deposition, a fragment of one or the product of its earlier exchanges, and the other a co-reactant, etchant, by-product or radical that it may meet. Such reactions run where doses overlap, and are only analogues of those on a surface. The reaction was listed by rule, so the same pair may react faster in another way, and its molecules may never have been made. Each is taken as a monomer, though some, such as BH3 and many of Al's, dimerise. Formulas show which atoms are joined, and no multiple bonds.", "method": {"program": "PySCF 2.15.1, in Gaussian basis sets with density fitting. Elements beyond Kr have scalar-relativistic core potentials, and lighter ones no relativity.", "search": "The learned potential OrbMol-v2 searched each molecule's shapes, conformers and spins. It sought the path from random guesses with the bonds half made, and by drawing the free molecules together, and followed each saddle down on both sides. Isomers of one complex are taken to interconvert freely.", "structures": "The lowest few forms of each molecule and the lowest path's saddles were relaxed in ωB97X-D3(BJ), in def2-TZVP with def2-SVP on C and H. So were that path's intermediates, and the reactants' complex and the deepest one where the potential binds them by over 34 kJ/mol, in one whole spin. That functional also gave the harmonic vibrations (by finite differences), the dipoles, the Mayer bond orders and the Hirshfeld charges, whose free atoms are spherical, spin-restricted Hartree–Fock ones.", "energies": "Single points on those structures in def2-TZVPD, with no counterpoise correction. ωB97M-V is the main method, and each molecule has the spin that is lowest in it. Open shells are unrestricted, and so is a singlet saddle, pair's complex or molecule with a partly filled d shell, where ωB97X-D3(BJ) finds that lower. Those states were tested for stability only in that functional, from which the others start. The d⁰ molecules of Cr, Ru and Os were tested too, unless a doubt says otherwise, but are taken as open shells only where all four functionals prefer that by 8 kJ/mol or more, since exact exchange favours it. Other singlet molecules are restricted and untested. r²SCAN has no exact exchange, and usually puts barriers too low. Spin–orbit coupling is left out, but for the levels of free O, OH and halogen atoms, which are from separate first-order PBE0 runs in our DFT code.", "thermal_terms": "Ideal gases at 1 bar, of rigid rotors with unscaled harmonic vibrations, each in one conformer. The entropy of modes under about 100 cm⁻¹ is damped by Grimme's formula. All the methods share these terms.", "rates": "Transition-state theory from the free reactants over each saddle, with Eckart's tunnelling. That is in series with their meeting, as hard spheres 5 Å across, and with the products' parting, by detailed balance with such a meeting (or for a single product, with its falling apart at kT/h). They're forward rates, in the limit of high pressure, with any complex in a steady state. An error of 10 kJ/mol changes one eightfold at 300 °C. The shared entropies' error can be tenfold too, and isn't in the spread."}, "known_errors": ["Against measurements on small molecules, ωB97M-V missed three of our five marks. Its reaction enthalpies are off by 7 kJ/mol on average (8%) in 27 cases with no transition metal, which passed, and by 20 (24%) in 14 with one, which missed. Its 16 rates of abstraction are off threefold on average, which passed. Its 12 other rates are off twentyfold, and their changes between like cases by 106%, which missed. The worst are its only two of transition metals: Ti(NMe2)4 with NH3 is ten million times too slow, for no known reason, and Fe(CO)4 with H2, which changes spin, 20,000 times too fast. Its 20 activation energies are off by 7 kJ/mol (42%), which missed. In that order CCSD(T), which lacks that Ti case, is off by 6%, 16%, elevenfold, eightfold and 21%. Four more cases have no calculated rate. Nearly all the rates are of silanes and germanes, and none is of Mo, W, Ru, Rh or Ir, nor of an exchange between centres, a silylation, an addition to an oxo or a transfer of O.", "In 47 random cases with a rate, most of them small, a separate search from other random starts gave one over ten times higher in 1 (2%), by 300,000 times, and over ten times lower in 2.", "DFT refines only the potential's lowest saddle for a stage, unless that fails. "], "molecules": {"Pt(CH3)3Cp": {"spin": "singlet", "reacting_bonds": ["C–H 1.10 Å, order 0.94"], "charges_e": ["Pt +0.49", "C -0.22"], "dipole_D": 1.34, "symmetry_number": 1}, "OH": {"spin": "doublet", "dipole_D": 1.75, "symmetry_number": 1}, "Pt(CH2)(CH3)2Cp": {"spin": "doublet", "charges_e": ["Pt +0.50"], "dipole_D": 1.63, "symmetry_number": 1}, "H2O": {"spin": "singlet", "reacting_bonds": ["O–H 0.96 Å, order 1.00"], "dipole_D": 2.05, "symmetry_number": 2}}, "reaction_enthalpy_at_298_K_kJ_mol": {"ωB97M-V": -71.9, "PW6B95-D3(BJ)": -72.5, "PBE0-D3(BJ)": -75.4, "r²SCAN-D4": -83.0, "range": "11.1 kJ/mol, 15% of their mean size", "signs": "agree"}, "of_which_zero_point_kJ_mol": -3.4, "reaction_entropy_at_298_K_J_mol_K": 12.4, "ωB97M-V_reaction_free_energy_at_1_bar_kJ_mol": {"100 °C": -76.7, "200 °C": -78.5, "300 °C": -80.4, "400 °C": -82.3}, "paths": [{"whole_spin": "doublet", "tries": 88, "path": "The lowest found. A lower one may exist.", "stages": [{"no_barrier": "On the potential the free reactants can fall together into the products' complex with no barrier. ωB97X-D3(BJ) single points at 17 places on that approach, from +8 to -86 kJ/mol over those molecules in their lowest spins, show none over 4 kJ/mol, though one between two of them wouldn't show, and that functional and basis tend to bind more than ωB97M-V does."}], "lowest_complexes_found": [{"what": "the reactants' complex", "enthalpy_over_the_free_reactants_at_298_K_kJ_mol": {"ωB97M-V": -15.0, "PW6B95-D3(BJ)": -18.8, "PBE0-D3(BJ)": -16.1, "r²SCAN-D4": -23.3, "range": "8.3 kJ/mol, 45% of their mean size", "signs": "agree"}, "entropy_at_298_K_J_mol_K": -122.3, "parting": ["C–H 1.10 Å, order 0.95"], "forming": ["O–H 2.77 Å, order 0.00"], "charge_on_the_first_reactants_atoms_e": 0.03, "spin_on_them": 0.04}]}], "rates": {"no_saddle": "The methods enter only by the reaction's free energy, so their agreement says nothing of the rate's error.", "°C": [100, 200, 300, 400], "log10_rate_constant_cm3_per_molecule_and_s": {"hard spheres": [-9.3, -9.2, -9.2, -9.1]}, "ωB97M-V_log10_chance_per_collision": [0.0, 0.0, 0.0, 0.0], "ωB97M-V_limited_at_300_°C_by": "the reactants' meeting, so this is only a ceiling, and the need to line up can make the real rate far lower"}, "run_times": ["search over shapes, conformers and spins, with the learned potential OrbMol-v2, 4 runs (2 to 23 atoms): 9 to 211 s each on 4 vCPUs (AMD EPYC, Intel Xeon).", "ωB97X-D3(BJ) relaxations and vibrations, and single points in four functionals, in PySCF, 2 runs (22 to 23 atoms): 1,538 to 5,127 s each on 8 vCPUs (AMD EPYC).", "ωB97X-D3(BJ) relaxations and vibrations, and single points in four functionals, in PySCF, 2 runs (2 to 3 atoms): 7 to 18 s each on 4 vCPUs (AMD EPYC).", "search for a reaction's path, with the learned potential OrbMol-v2 (25 atoms): 860 s on 16 vCPUs (AMD EPYC).", "ωB97X-D3(BJ) single points along a path, in PySCF (25 atoms): 1,708 s on 8 vCPUs (AMD EPYC).", "ωB97X-D3(BJ) relaxation of a complex, its vibrations, and single points in four functionals, in PySCF (25 atoms): 4,451 s on 8 vCPUs (AMD EPYC)."]}